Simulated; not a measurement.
{"property": "how strain changes a point defect's energies", "host": "β-Ga2O3", "formula": "Ga2O3", "defect": "Zn on a site of Ga paired with an interstitial Ga", "symbol": "Zn_Ga–Ga_i", "method": "Plane-wave PAW DFT, in a supercell of 170 sites with one k-point away from Γ, Gaussian smearing of 0.01 eV and no symmetry, at 0 K and without vibrations, dispersion or spin–orbit coupling. Each charge starts from its own lowest site, structure and spin, which a search of many sites, rebonded shapes and random moves had found in r²SCAN and HSE06, without strain and with an older build. HSE06 relaxed the atoms to 0.005 eV/Å without strain, and to 0.01 at each strain of the series. DD-r²SCAN and r²SCAN each moved the atoms again, without strain. Each method has its own lattice and elastic constants, and its cutoff's middle is 510 eV in HSE06, 570 eV in DD-r²SCAN and 570 eV in r²SCAN. DD-r²SCAN is a dielectric-dependent global hybrid on r²SCAN, whose 26.5% of exact exchange is the inverse of r²SCAN's optical permittivity. G₀W₀ gives only the slope of the host's gap, on r²SCAN's orbitals and lattice and among 4×2×2 k-points, and warned that its gap or screening isn't converged. Each relaxed cell was searched for lower electronic states. A strained one starts from the unstrained structure and magnetic order, so another form may come lower under strain. Dipoles come from the stress less the perfect supercell's, averaged over the defect's own symmetry. Charged formation energies have Kumagai and Oba's correction, with r²SCAN's static permittivity and its slope in the strain. Their dipoles take the band edge's own slope, in place of the program's estimated offset.", "known_error": "Against measurements, and as a share of their mean size, HSE06 missed the volumes of 12 dopants in Si, Ge, GaAs and diamond by 20% on average, the pressure shifts of 16 levels in Si, Ge, GaAs and InP by 19%, and the traceless dipoles of 6 defects in Si and diamond by 26%, with every clear sign right. Most of those levels' shifts are largely the band's own. No other host was checked, and so no oxide or nitride.", "definitions": "Strain and stress are positive in tension. The conventional cell's a lies along x and its b in the plane of x and y, and tensors are listed as xx, yy, zz, yz, xz and xy. The elastic dipole is minus the formation energy's slope in the strain, with the atoms' chemical potentials fixed. The relaxation volume is that energy's slope in the pressure, where 1 Å³ is 6.24 meV/GPa. It's the crystal's change of volume at a fixed number of sites. An atom's listed neighbours are only its nearest, and may leave out bonds that are over about a tenth longer. A charged defect's values depend on where its electrons go, and have the Fermi level tied to the valence band's top unless they name the conduction band. Where a strain splits either edge, dipoles and slopes take its mean, while the series takes the highest valence state and the lowest conduction one. Under biaxial strain the crystal is a film on the named plane with a free face, and under uniaxial stress a bar along the named direction with free sides, both by linear elasticity. The values hold only for the printed form and its copies under the host's symmetry. Any form on an unlike site or along an unlike bond wasn't strained, though it can lie close in energy and have slopes of the other sign.", "notes": [], "host_crystal": {"space_group": "C2/m", "a_b_c_Å": {"HSE06": [12.279, 3.042, 5.808], "DD-r²SCAN": [12.163, 3.017, 5.77], "r²SCAN": [12.256, 3.04, 5.809]}, "β_in_HSE06_degrees": 103.8, "volume_per_atom_Å3": {"HSE06": 10.53, "DD-r²SCAN": 10.28, "r²SCAN": 10.51}, "bulk_modulus_GPa": {"HSE06": 181, "DD-r²SCAN": 197, "r²SCAN": 181}, "elastic_constants_in_HSE06_GPa": {"C11": 246, "C12": 127, "C13": 135, "C15": -19, "C22": 357, "C23": 81, "C25": 14, "C33": 358, "C35": 8, "C44": 52, "C46": 18, "C55": 76, "C66": 99}, "band_gap_eV": {"HSE06": 4.19, "DD-r²SCAN": 5.74, "r²SCAN": 3.02}, "gap_under_pressure_meV_per_GPa": {"HSE06": 46.3, "DD-r²SCAN": 44.7, "r²SCAN": 45.0, "G₀W₀": 53.8}, "dipole_to_add_per_unit_charge_for_the_conduction_band_in_HSE06_eV": [8.4, 7.8, 9.0, 0.0, -0.6, 0.0]}, "states": [{"charge": 2, "net_spin_μB": 0, "structure_in_HSE06": {"point_group_within_0.1_Å": "m", "in_words": "One Zn lies between the sites, with 4 O at 1.85 to 2.00 Å and 1 Ga at 2.45 Å. One Ga lies between the sites, with 4 O at 1.80 to 1.93 Å. A site of Ga, which in the perfect crystal has 4 neighbours at a mean 1.84 Å, is empty, with 3 O at 1.82 to 1.92 Å and 1 O at 2.07 Å from its middle. The host's other largest moves are Ga by 0.46 Å.", "nearest_atoms_Å": ["Zn -1.42 -0.01 -0.15", "Ga 1.26 0.01 -0.20", "O 1.22 1.57 0.70", "O 1.22 -1.55 0.70", "O -0.10 0.00 -1.45", "O -1.37 0.00 1.75", "O 3.18 0.01 -0.24", "O -2.77 -1.47 -0.22", "O -2.77 1.45 -0.21", "Ga -3.38 0.01 1.32"]}, "Bader_charges_and_volumes_in_HSE06": "Zn +1.28 e and 9.7 Å³; Ga +1.96 e and 7.3 Å³; the perfect host's Ga +2.01 e and 7.7 Å³; the perfect host's O -1.34 e and 12.4 Å³", "elastic_dipole_eV": {"HSE06": [21.2, 10.4, 18.8, 0.0, -2.4, 0.0], "DD-r²SCAN": [22.7, 10.6, 19.8, 0.0, -2.5, 0.0], "r²SCAN": [20.4, 9.9, 19.2, 0.0, -2.6, 0.0]}, "relaxation_volume_Å3": {"HSE06": 15.4, "DD-r²SCAN": 14.9, "r²SCAN": 15.0}, "relaxation_volume_with_the_Fermi_level_at_the_conduction_band_Å3": {"HSE06": 30.2, "DD-r²SCAN": 29.2, "r²SCAN": 29.5}, "slopes_of_the_formation_energy": {"meV_per_%_of_biaxial_strain": {"(0 0 1)": {"HSE06": -199, "DD-r²SCAN": -205, "r²SCAN": -179}}, "meV_per_%_of_strain_under_uniaxial_stress": {"[1 0 0]": {"HSE06": -113, "DD-r²SCAN": -123, "r²SCAN": -103}}}}], "agreement_of_the_methods": "Each of the defect's volumes and slopes has 3 methods. Of the 4 that aren't close to zero, they agree on every sign, and their range is a median 8% of the largest size.", "series_in_HSE06": {"hydrostatic_pressure": {"volume_change_%": [-1.5, 0.0, 1.5], "pressure_GPa": [2.8, 0.0, -2.63], "band_gap_eV": [4.316, 4.19, 4.065], "charge_+2": {"change_in_formation_energy_meV": [264, 0, -256], "the_same_at_the_conduction_band_meV": [516, 0, -507], "mean_distance_from_Zn_to_its_4_nearest_O_Å": [1.925, 1.933, 1.942], "mean_distance_from_Ga_to_its_4_nearest_O_Å": [1.843, 1.845, 1.848]}}, "biaxial_strain_on_(0 0 1)": {"strain_%": [-2.0, -1.0, 0.0, 1.0, 2.0], "stress_GPa": [-7.17, -3.62, 0.0, 3.62, 7.17], "volume_change_per_unit_strain": 1.39, "band_gap_eV": [4.386, 4.293, 4.19, 4.038, 3.861], "rise_of_the_valence_top_beyond_its_mean_slope_meV": [-2, -1, 0, 41, 98], "charge_+2": {"change_in_formation_energy_meV": [308, 180, 0, -122, -223], "the_same_at_the_conduction_band_meV": [699, 386, 0, -427, -881], "mean_distance_from_Zn_to_its_4_nearest_O_Å": [1.928, 1.928, 1.933, 1.94, 1.947], "mean_distance_from_Ga_to_its_4_nearest_O_Å": [1.86, 1.848, 1.845, 1.847, 1.851]}}, "uniaxial_stress_along_[1 0 0]": {"strain_%": [-1.0, 0.0, 1.0], "stress_GPa": [-1.6, 0.0, 1.59], "volume_change_per_unit_strain": 0.39, "band_gap_eV": [4.221, 4.19, 4.157], "charge_+2": {"change_in_formation_energy_meV": [107, 0, -109], "the_same_at_the_conduction_band_meV": [169, 0, -176], "mean_distance_from_Zn_to_its_4_nearest_O_Å": [1.931, 1.933, 1.935], "mean_distance_from_Ga_to_its_4_nearest_O_Å": [1.843, 1.845, 1.847]}}}, "run_times": ["HSE06 relaxation and search for lower states of the perfect supercell, in the DFT code (170 atoms): 29 s on one H200.", "HSE06 relaxation and search for lower states, in the DFT code (171 atoms): 30 s on one H100.", "HSE06 relaxations and searches for lower states under strain of the perfect supercell, in the DFT code, 2 runs (170 atoms): 53 to 57 s each on one H200.", "HSE06 relaxations and searches for lower states under strain of the perfect supercell, in the DFT code (170 atoms): 91 s on one H100.", "HSE06 relaxations and searches for lower states under strain, in the DFT code (171 atoms): 200 s on one H100.", "DD-r²SCAN relaxation and search for lower states of the perfect supercell, in the DFT code (170 atoms): 42 s on one H200.", "DD-r²SCAN relaxation and search for lower states, in the DFT code (171 atoms): 43 s on one H100.", "r²SCAN relaxation and search for lower states of the perfect supercell, in the DFT code (170 atoms): 139 s on 8 vCPUs (AMD EPYC).", "r²SCAN relaxation and search for lower states, in the DFT code (171 atoms): 278 s on 8 vCPUs (AMD EPYC 9755)."]}